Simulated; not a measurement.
{"material": "C2/m As₂Te₃(201) on P6₃cm YInO₃(10-10)", "family": "junctions of semiconductors and insulators", "design": {"substrate": "YInO3", "film": "As2Te3", "fit": 1}, "method": "One abrupt interface between two stoichiometric slabs in vacuum, at 0 K, with the film strained to the substrate. Indices are on the axes of each space group's standard setting. Each crystal was relaxed beforehand in r²SCAN+rVV10 in VASP. The learned potential PET-MAD ranked its faces and endings, and with D3 chose the arrangement, and but for magnetic metals and some other magnets set the film's thinning and inner displacements and each slab's far face, which DFT holds as they are. r²SCAN+rVV10 in our DFT code (PAW, 480 eV, dipole correction) relaxed up to 6 Å on each side of the interface, and the same atoms of each slab alone, for up to three pairs of endings. The values are those of the pair with the highest work of separation less the cost of its two cuts, which is the potential's less what the bare slabs gain in DFT. Band edges are those of the unstrained bulk crystals in HSE06, plus any spin–orbit shift from r²SCAN in VASP, lined up by the atoms' potentials in each slab's middle, and followed to the interface along any field there.", "check_against_measurements": {"summary": "The valence offsets were compared with published measurements on 103 pairs, whatever face was measured, and the conduction offsets on 40, many of them derived from measured gaps. They were 0.91 and 0.93 eV off (root mean square). Half of the valence offsets were within 0.38 eV, but 19 missed by over 1 eV, and the worst by 3.9 eV. Sorted afterwards, those with a face that is said to be made neutral by a partly filled plane, or with a warning of a field, did no better than predicting no change, and those with a gap of over 6 eV were about 1.2 eV off. The work and the dipole are unchecked. About a fifth of the library was added after this comparison: most of its magnets, ordered alloys and semimetals, every crystal of over 24 atoms, and those with Pr, Nd or a noble gas.", "properties": {"valence offset": {"bar": "missed, with a mean error in a change of 0.92 eV, against a bar of 0.35 and 1.76 for predicting no change", "least_change_taken_as_resolved": "0.95 eV"}, "conduction offset": {"bar": "missed, with a mean error in a change of 0.70 eV, against a bar of 0.35 and 1.42 for predicting no change", "least_change_taken_as_resolved": "0.95 eV"}}}, "known_limit": "Our DFT code often warns that a k-mesh, which is shifted off Γ, lacks the crystal's symmetry. For 107 bulk crystals with that warning, the HSE06 gaps were within 0.1 eV of VASP's. Its effect on the slabs is untested.", "warnings": ["Spin–orbit coupling may close or invert As₂Te₃'s gap, which these edges don't allow for, so they may be out by a few tenths of an eV.", "Only those faces of YInO₃ that have small cells were tried, so it may have one of lower energy.", "Nothing tests whether the two crystals would react, or whether this interface could be grown. Other faces, endings or oxygen contents can give very different values."], "substrate": {"formula": "YInO3", "space_group": "P6_3cm", "lattice_lengths_A": [6.275, 6.275, 12.263], "face": "(10-10)", "cells_in_the_ending": 1, "outer_planes_before_relaxing": "Y₂In₂O₄, O₂ at 0.3 Å, Y₂In₂O₄ at 1.9 Å, O₂ at 2.1 Å", "hse06_gap_eV": 3.57, "r2scan_rvv10_gap_without_spin_orbit_coupling_eV": 2.59, "spin_orbit_coupling_included": true, "bare_ionisation_energy_eV": 6.43, "bare_electron_affinity_eV": 2.86}, "film": {"formula": "As2Te3", "space_group": "C2/m", "lattice_lengths_A": [14.653, 4.022, 10.022], "face": "(201)", "cells_in_the_ending": 1, "outer_planes_before_relaxing": "Te, Te at 0.6 Å, AsTe at 1.3 Å, As at 1.9 Å", "note": "The lattice lengths are the unstrained crystal's, and the bare levels the strained film's.", "hse06_gap_eV": 0.67, "r2scan_rvv10_gap_without_spin_orbit_coupling_eV": 0.57, "spin_orbit_coupling_included": true, "bare_ionisation_energy_eV": 5.06, "bare_electron_affinity_eV": 4.39}, "fit": "3 cells of As₂Te₃(201) on 2 of YInO₃(10-10), with [010] along [1-210], in 153.9 Å² and 360 atoms; the film is strained by +4.0% and −4.8% in the plane and −0.7% along its normal", "values": {"valence_offset_eV": 1.4, "conduction_offset_eV": -1.51, "work_of_separation_J_per_m2": 0.34, "shortest_distance_across_A": 2.7, "interface_dipole_eV": 0.02, "alignment": "straddling (type I), with the lower conduction edge in As₂Te₃ and the higher valence edge in As₂Te₃"}, "standard_errors": {"work_of_separation_J_per_m2": 0.01, "interface_dipole_eV": 0.01, "shortest_distance_across_A": 0.1}, "definitions": {"valence_offset_eV": "The film's valence edge less the substrate's.", "conduction_offset_eV": "The film's conduction edge less the substrate's.", "work_of_separation_J_per_m2": "The energy to part the interface into two relaxed slabs, with the film still strained.", "shortest_distance_across_A": "The shortest distance between an atom of the substrate and one of the film.", "interface_dipole_eV": "How far joining raises the film's levels against the substrate's, from where a common vacuum level puts them.", "standard_errors": "Rough allowances for tied endings, a field in a slab, charge in r²SCAN's bands or a semimetal's gap on the k-mesh. They aren't statistical, and leave out the method's own error."}, "search": ["the learned potential PET-MAD, with D3's dispersion, relaxed 48 placings of 3 pairs of endings, and has a work of separation of 0.40 J/m² for this one", "YInO₃ ends, before relaxing and in one cell of its face, in Y₂In₂O₄, O₂ at 0.3 Å, Y₂In₂O₄ at 1.9 Å, O₂ at 2.1 Å", "As₂Te₃ ends, before relaxing and in one cell of its face, in Te, Te at 0.6 Å, AsTe at 1.3 Å, As at 1.9 Å"], "other_endings": ["in the same DFT with YInO₃ ending in Y₂In₂O₄, O₂ at 0.3 Å, Y₂In₂O₆ at 2.0 Å, which ranks 0.01 J/m² behind: valence offset +1.40 eV, conduction offset −1.50 eV, dipole +0.00 eV and work of separation 0.33 J/m² (its joined cell's furthest atom, of As, moved 0.48 Å)", "in the same DFT with YInO₃ ending in Y₂In₂O₆, Y₂In₂O₄ at 1.8 Å, O₂ at 2.0 Å, which ranks 0.01 J/m² behind: valence offset +1.41 eV, conduction offset −1.50 eV, dipole +0.03 eV and work of separation 0.33 J/m² (its joined cell's furthest atom, of As, moved 0.44 Å)", "another pair of endings ties with the first, in this ranking or in the potential's alone, so its values could have come first"], "bonding": "shortest distance across 2.70 Å (Te–O, the film's atom first); contacts within 1.17 times their covalent radii and 0.7 Å of both atoms' shortest: Te–In 1.3 per nm² at 2.93–2.98 Å, Te–Y 1.3 per nm² at 3.37–3.46 Å", "structure": {"cell_A": [[-12.551, 0.0, 0.0], [-6.275, -12.263, 0.0], [0.0, 0.0, 57.6]], "symbols": "Y Y In In O O O O O O O O Y Y In In O O O O O O In In Y Y O O O O Y Y In In O O O O O O O O Y Y In In O O O O O O Y Y In In O O O O Y Y In In O O O O O O O O Y Y In In O O O O O O Y Y In In O O O O Y Y In In O O O O O O O O Y Y In In O O O O O O Y Y In In O O O O Y Y In In O O O O O O O O Y Y In In O O O O O O In In Y Y O O O O Y Y In In O O O O O O O O Y Y In In O O O O O O Y Y In In O O O O Y Y In In O O O O O O O O Y Y In In O O O O O O Y Y In In O O O O Y Y In In O O O O O O O O Y Y In In O O O O O O Y Y In In O O O O Te Te As Te As As Te As Te Te Te Te As Te As As Te As Te Te Te Te As Te As As Te As Te Te Te Te As Te As As Te As Te Te Te Te As Te As As Te As Te Te Te Te As Te As As Te As Te Te Te Te As Te As As Te As Te Te Te Te As Te As As Te As Te Te Te Te As Te As As Te As Te Te Te Te As Te As As Te As Te Te Te Te As Te As As Te As Te Te Te Te As Te As As Te As Te Te", "substrate_atoms": 240, "positions_from_the_learned_potential_A": [[-6.31, -12.09, 7.4], [-6.23, -5.96, 7.41], [-8.09, -3.21, 7.3], [-10.73, -9.34, 7.3], [-6.05, -3.7, 7.15], [-6.5, -9.84, 7.16], [-8.04, -1.2, 7.13], [-10.79, -7.33, 7.14], [-8.41, -5.22, 7.3], [-10.41, -11.35, 7.3], [-11.59, -1.12, 8.85], [-7.23, -7.25, 8.85], [-9.42, -0.37, 8.93], [-9.4, -6.5, 8.93], [-11.43, -3.23, 8.96], [-7.4, -9.36, 8.96], [-9.37, -2.84, 9.0], [-9.46, -8.98, 9.0], [-11.39, -5.34, 9.2], [-7.44, -11.47, 9.2], [-10.55, -11.46, 10.65], [-8.28, -5.33, 10.65], [-10.48, -9.38, 10.82], [-8.35, -3.25, 10.82], [-12.55, -6.53, 10.85], [-12.55, -0.4, 10.85], [-12.59, -9.04, 10.78], [-12.51, -2.91, 10.78], [-10.38, -7.29, 10.97], [-8.45, -1.16, 10.97], [-9.41, -12.2, 12.62], [-9.41, -6.07, 12.62], [-11.5, -3.25, 12.62], [-7.32, -9.38, 12.62], [-9.41, -3.65, 12.62], [-9.41, -9.78, 12.62], [-11.33, -1.15, 12.62], [-7.5, -7.28, 12.62], [-11.69, -5.33, 12.62], [-7.14, -11.46, 12.62], [-8.45, -1.15, 14.28], [-10.37, -7.28, 14.28], [-6.28, -0.37, 14.43], [-6.28, -6.51, 14.43], [-8.37, -3.25, 14.43], [-10.46, -9.38, 14.43], [-6.28, -2.91, 14.43], [-6.28, -9.04, 14.43], [-8.28, -5.33, 14.59], [-10.55, -11.46, 14.59], [-7.41, -11.46, 16.09], [-11.41, -5.33, 16.09], [-9.41, -6.51, 16.25], [-9.41, -0.37, 16.25], [-7.32, -9.38, 16.25], [-11.5, -3.25, 16.25], [-9.41, -9.04, 16.25], [-9.41, -2.91, 16.25], [-7.23, -7.28, 16.4], [-11.59, -1.15, 16.4], [-6.28, -12.2, 18.06], [-6.28, -6.07, 18.06], [-8.37, -3.25, 18.06], [-10.46, -9.38, 18.06], [-6.28, -3.65, 18.06], [-6.28, -9.78, 18.06], [-8.19, -1.15, 18.06], [-10.63, -7.28, 18.06], [-8.55, -5.33, 18.06], [-10.28, -11.46, 18.06], [-11.59, -1.15, 19.72], [-7.23, -7.28, 19.72], [-9.41, -0.37, 19.87], [-9.41, -6.51, 19.87], [-11.5, -3.25, 19.87], [-7.32, -9.38, 19.87], [-9.41, -2.91, 19.87], [-9.41, -9.04, 19.87], [-11.41, -5.33, 20.03], [-7.41, -11.46, 20.03], [-10.55, -11.46, 21.52], [-8.28, -5.33, 21.52], [-12.55, -6.51, 21.68], [-12.55, -0.37, 21.68], [-10.46, -9.38, 21.68], [-8.37, -3.25, 21.68], [-12.55, -9.04, 21.68], [-12.55, -2.91, 21.68], [-10.37, -7.28, 21.83], [-8.45, -1.15, 21.83], [-9.41, -12.19, 23.47], [-9.41, -6.04, 23.45], [-11.5, -3.24, 23.5], [-7.35, -9.38, 23.48], [-9.39, -3.63, 23.51], [-9.45, -9.78, 23.51], [-11.35, -1.15, 23.51], [-7.49, -7.28, 23.49], [-11.69, -5.31, 23.47], [-7.15, -11.46, 23.49], [-8.43, -1.13, 25.1], [-10.39, -7.3, 25.07], [-6.28, -0.37, 25.37], [-6.25, -6.5, 25.31], [-8.31, -3.27, 25.35], [-10.51, -9.41, 25.35], [-6.25, -2.91, 25.31], [-6.31, -9.11, 25.28], [-8.27, -5.37, 25.45], [-10.54, -11.5, 25.47], [-7.6, -11.39, 26.98], [-11.23, -5.29, 26.8], [-9.39, -6.6, 26.9], [-9.42, -0.49, 26.94], [-7.53, -9.38, 27.03], [-11.32, -3.25, 27.03], [-9.58, -8.91, 27.13], [-9.25, -2.77, 27.11], [-7.25, -7.36, 27.18], [-11.53, -1.21, 27.24], [-12.59, -12.09, 7.4], [-12.51, -5.96, 7.41], [-1.82, -3.21, 7.3], [-17.01, -9.34, 7.3], [-12.32, -3.7, 7.15], [-12.77, -9.84, 7.16], [-1.76, -1.2, 7.13], [-4.51, -7.33, 7.14], [-14.69, -5.22, 7.3], [-16.68, -11.35, 7.3], [-5.32, -1.12, 8.85], [-13.51, -7.25, 8.85], [-3.15, -0.37, 8.93], [-15.68, -6.5, 8.93], [-5.15, -3.23, 8.96], [-13.67, -9.36, 8.96], [-3.09, -2.84, 9.0], [-15.73, -8.98, 9.0], [-5.11, -5.34, 9.2], [-13.71, -11.47, 9.2], [-16.82, -11.46, 10.65], [-14.56, -5.33, 10.65], [-16.76, -9.38, 10.82], [-2.07, -3.25, 10.82], [-6.28, -6.53, 10.85], [-6.27, -0.4, 10.85], [-6.31, -9.04, 10.78], [-6.24, -2.91, 10.78], [-4.1, -7.29, 10.97], [-2.17, -1.16, 10.97], [-15.69, -12.2, 12.62], [-3.14, -6.07, 12.62], [-5.23, -3.25, 12.62], [-13.6, -9.38, 12.62], [-3.14, -3.65, 12.62], [-15.69, -9.78, 12.62], [-5.06, -1.15, 12.62], [-13.77, -7.28, 12.62], [-5.41, -5.33, 12.62], [-13.41, -11.46, 12.62], [-2.18, -1.15, 14.28], [-4.1, -7.28, 14.28], [-12.55, -0.37, 14.43], [-12.55, -6.51, 14.43], [-2.09, -3.25, 14.43], [-16.73, -9.38, 14.43], [-12.55, -2.91, 14.43], [-12.55, -9.04, 14.43], [-14.55, -5.33, 14.59], [-16.83, -11.46, 14.59], [-13.69, -11.46, 16.09], [-5.14, -5.33, 16.09], [-15.69, -6.51, 16.25], [-3.14, -0.37, 16.25], [-13.6, -9.38, 16.25], [-5.23, -3.25, 16.25], [-15.69, -9.04, 16.25], [-3.14, -2.91, 16.25], [-13.51, -7.28, 16.4], [-5.32, -1.15, 16.4], [-12.55, -12.2, 18.06], [-12.55, -6.07, 18.06], [-2.09, -3.25, 18.06], [-16.73, -9.38, 18.06], [-12.55, -3.65, 18.06], [-12.55, -9.78, 18.06], [-1.92, -1.15, 18.06], [-4.36, -7.28, 18.06], [-14.83, -5.33, 18.06], [-16.55, -11.46, 18.06], [-5.32, -1.15, 19.72], [-13.51, -7.28, 19.72], [-3.14, -0.37, 19.87], [-15.69, -6.51, 19.87], [-5.23, -3.25, 19.87], [-13.6, -9.38, 19.87], [-3.14, -2.91, 19.87], [-15.69, -9.04, 19.87], [-5.14, -5.33, 20.03], [-13.69, -11.46, 20.03], [-16.83, -11.46, 21.52], [-14.55, -5.33, 21.52], [-6.28, -6.51, 21.68], [-6.28, -0.37, 21.68], [-16.73, -9.38, 21.68], [-2.09, -3.25, 21.68], [-6.28, -9.04, 21.68], [-6.28, -2.91, 21.68], [-4.1, -7.28, 21.83], [-2.18, -1.15, 21.83], [-15.69, -12.19, 23.46], [-3.14, -6.04, 23.45], [-5.21, -3.24, 23.5], [-13.62, -9.38, 23.48], [-3.11, -3.62, 23.52], [-15.71, -9.79, 23.5], [-5.06, -1.14, 23.51], [-13.77, -7.28, 23.49], [-5.41, -5.31, 23.45], [-13.41, -11.45, 23.48], [-2.18, -1.14, 25.14], [-4.12, -7.32, 25.04], [-12.56, -0.38, 25.38], [-12.54, -6.51, 25.33], [-2.07, -3.27, 25.37], [-16.79, -9.43, 25.32], [-12.56, -2.92, 25.3], [-12.58, -9.09, 25.3], [-14.55, -5.37, 25.46], [-16.82, -11.53, 25.47], [-13.86, -11.42, 26.97], [-4.9, -5.26, 26.74], [-15.71, -6.63, 26.89], [-3.17, -0.44, 26.96], [-13.83, -9.41, 27.02], [-5.06, -3.24, 27.08], [-15.87, -8.96, 27.11], [-2.99, -2.77, 27.18], [-13.6, -7.37, 27.19], [-5.24, -1.19, 27.23], [-8.44, -7.99, 50.47], [-6.36, -4.61, 49.94], [-12.63, -10.19, 49.09], [-8.46, -1.16, 49.16], [-6.37, -7.04, 48.65], [-8.46, -4.0, 48.11], [-14.72, -9.73, 47.41], [-6.36, -0.85, 47.41], [-8.45, -6.39, 46.81], [-6.36, -3.18, 46.21], [-8.45, -0.17, 44.91], [-12.64, -9.17, 44.26], [-8.45, -2.49, 43.69], [-6.36, -5.83, 43.51], [-12.64, -11.6, 43.0], [-6.37, -8.54, 42.45], [-6.36, -2.04, 41.94], [-8.45, -5.38, 41.76], [-14.73, -10.97, 41.19], [-8.45, -7.71, 40.54], [-6.36, -4.57, 39.27], [-8.46, -1.31, 38.62], [-6.36, -6.9, 38.05], [-12.64, -10.23, 37.87], [-8.46, -3.74, 37.36], [-6.37, -0.68, 36.81], [-8.45, -6.45, 36.3], [-14.73, -9.79, 36.12], [-6.36, -3.11, 35.55], [-14.73, -12.11, 34.9], [-12.73, -9.15, 33.63], [-6.22, -5.86, 33.03], [-12.64, -11.41, 32.31], [-8.39, -2.47, 32.49], [-6.39, -8.32, 31.77], [-8.52, -5.25, 31.52], [-14.76, -11.07, 30.54], [-6.48, -2.06, 30.61], [-8.58, -7.59, 30.07], [-6.52, -4.33, 29.36], [-4.26, -7.99, 50.47], [-14.72, -4.61, 49.94], [-8.45, -10.19, 49.09], [-4.28, -1.16, 49.16], [-14.74, -7.04, 48.65], [-4.28, -4.0, 48.11], [-10.54, -9.73, 47.41], [-2.17, -0.85, 47.41], [-4.26, -6.39, 46.81], [-2.17, -3.18, 46.21], [-4.27, -0.17, 44.91], [-8.46, -9.17, 44.26], [-4.27, -2.49, 43.69], [-14.73, -5.83, 43.51], [-8.46, -11.6, 43.0], [-14.73, -8.54, 42.45], [-2.17, -2.04, 41.94], [-4.27, -5.38, 41.76], [-10.55, -10.97, 41.19], [-4.27, -7.71, 40.54], [-14.73, -4.57, 39.27], [-4.27, -1.31, 38.62], [-14.73, -6.9, 38.05], [-8.45, -10.23, 37.87], [-4.27, -3.74, 37.36], [-2.18, -0.68, 36.81], [-4.27, -6.45, 36.3], [-10.55, -9.79, 36.12], [-2.18, -3.11, 35.55], [-10.55, -12.11, 34.9], [-8.38, -9.12, 33.66], [-14.86, -5.87, 33.01], [-8.47, -11.4, 32.35], [-4.27, -2.44, 32.18], [-14.73, -8.22, 31.66], [-4.35, -5.25, 31.11], [-10.55, -10.96, 30.59], [-2.26, -2.06, 30.42], [-4.29, -7.66, 29.88], [-14.39, -4.31, 29.18], [-12.63, -7.99, 50.47], [-10.54, -4.61, 49.94], [-16.81, -10.19, 49.09], [-12.64, -1.16, 49.16], [-10.55, -7.04, 48.65], [-12.64, -4.0, 48.11], [-6.35, -9.73, 47.41], [-10.54, -0.85, 47.41], [-12.63, -6.39, 46.81], [-10.54, -3.18, 46.21], [-0.09, -0.17, 44.91], [-16.82, -9.17, 44.26], [-12.64, -2.49, 43.69], [-10.54, -5.83, 43.51], [-16.82, -11.6, 43.0], [-10.55, -8.54, 42.45], [-10.54, -2.04, 41.94], [-12.64, -5.38, 41.76], [-6.36, -10.97, 41.19], [-12.64, -7.71, 40.54], [-10.55, -4.57, 39.27], [-12.64, -1.31, 38.62], [-10.54, -6.9, 38.05], [-16.82, -10.23, 37.87], [-12.64, -3.74, 37.36], [-10.55, -0.68, 36.81], [-12.63, -6.45, 36.3], [-6.36, -9.79, 36.12], [-10.55, -3.11, 35.55], [-6.36, -12.11, 34.9], [-16.81, -9.12, 33.54], [-10.49, -5.9, 33.25], [-16.82, -11.42, 32.29], [-12.83, -2.41, 32.23], [-10.63, -8.22, 31.8], [-12.76, -5.15, 31.17], [-6.4, -11.04, 30.58], [-10.47, -2.0, 30.82], [-12.52, -7.6, 29.91], [-10.53, -4.32, 29.69]], "relaxed_positions_A": [[-6.31, -12.09, 7.4], [-6.23, -5.96, 7.41], [-8.09, -3.21, 7.3], [-10.73, -9.34, 7.3], [-6.05, -3.7, 7.15], [-6.5, -9.84, 7.16], [-8.04, -1.2, 7.13], [-10.79, -7.33, 7.14], [-8.41, -5.22, 7.3], [-10.41, -11.35, 7.3], [-11.59, -1.12, 8.85], [-7.23, -7.25, 8.85], [-9.42, -0.37, 8.93], [-9.4, -6.5, 8.93], [-11.43, -3.23, 8.96], [-7.4, -9.36, 8.96], [-9.37, -2.84, 9.0], [-9.46, -8.98, 9.0], [-11.39, -5.34, 9.2], [-7.44, -11.47, 9.2], [-10.55, -11.46, 10.65], [-8.28, -5.33, 10.65], [-10.48, -9.38, 10.82], [-8.35, -3.25, 10.82], [-12.55, -6.53, 10.85], [-12.55, -0.4, 10.85], [-12.59, -9.04, 10.78], [-12.51, -2.91, 10.78], [-10.38, -7.29, 10.97], [-8.45, -1.16, 10.97], [-9.41, -12.2, 12.62], [-9.41, -6.07, 12.62], [-11.5, -3.25, 12.62], [-7.32, -9.38, 12.62], [-9.41, -3.65, 12.62], [-9.41, -9.78, 12.62], [-11.33, -1.15, 12.62], [-7.5, -7.28, 12.62], [-11.69, -5.33, 12.62], [-7.14, -11.46, 12.62], [-8.45, -1.15, 14.28], [-10.37, -7.28, 14.28], [-6.28, -0.37, 14.43], [-6.28, -6.51, 14.43], [-8.37, -3.25, 14.43], [-10.46, -9.38, 14.43], [-6.28, -2.91, 14.43], [-6.28, -9.04, 14.43], [-8.28, -5.33, 14.59], [-10.55, -11.46, 14.59], [-7.41, -11.46, 16.09], [-11.41, -5.33, 16.09], [-9.41, -6.51, 16.25], [-9.41, -0.37, 16.25], [-7.32, -9.38, 16.25], [-11.5, -3.25, 16.25], [-9.41, -9.04, 16.25], [-9.41, -2.91, 16.25], [-7.23, -7.28, 16.4], [-11.59, -1.15, 16.4], [-6.28, -12.2, 18.06], [-6.28, -6.07, 18.06], [-8.37, -3.25, 18.06], [-10.46, -9.38, 18.06], [-6.28, -3.65, 18.06], [-6.28, -9.78, 18.06], [-8.19, -1.15, 18.06], [-10.63, -7.28, 18.06], [-8.55, -5.33, 18.06], [-10.28, -11.46, 18.06], [-11.59, -1.15, 19.72], [-7.23, -7.28, 19.72], [-9.41, -0.37, 19.87], [-9.41, -6.51, 19.87], [-11.5, -3.25, 19.87], [-7.32, -9.38, 19.87], [-9.41, -2.91, 19.87], [-9.41, -9.04, 19.87], [-11.41, -5.33, 20.03], [-7.41, -11.46, 20.03], [-10.55, -11.46, 21.52], [-8.28, -5.33, 21.52], [-12.55, -6.51, 21.68], [-12.55, -0.37, 21.68], [-10.46, -9.38, 21.68], [-8.37, -3.25, 21.68], [-12.55, -9.04, 21.68], [-12.55, -2.91, 21.68], [-10.37, -7.28, 21.83], [-8.45, -1.15, 21.83], [-9.42, -12.19, 23.46], [-9.41, -6.05, 23.45], [-11.5, -3.24, 23.49], [-7.35, -9.38, 23.48], [-9.39, -3.64, 23.51], [-9.45, -9.78, 23.51], [-11.35, -1.15, 23.51], [-7.49, -7.28, 23.49], [-11.69, -5.32, 23.47], [-7.15, -11.46, 23.49], [-8.42, -1.13, 25.08], [-10.39, -7.3, 25.06], [-6.28, -0.37, 25.36], [-6.26, -6.5, 25.31], [-8.31, -3.27, 25.34], [-10.52, -9.41, 25.34], [-6.25, -2.91, 25.3], [-6.32, -9.1, 25.29], [-8.26, -5.37, 25.44], [-10.55, -11.5, 25.46], [-7.6, -11.39, 26.98], [-11.23, -5.29, 26.8], [-9.39, -6.6, 26.88], [-9.43, -0.48, 26.91], [-7.53, -9.38, 27.03], [-11.33, -3.24, 27.01], [-9.58, -8.91, 27.12], [-9.27, -2.76, 27.09], [-7.26, -7.35, 27.19], [-11.54, -1.2, 27.23], [-12.59, -12.09, 7.4], [-12.51, -5.96, 7.41], [-1.82, -3.21, 7.3], [-17.01, -9.34, 7.3], [-12.32, -3.7, 7.15], [-12.77, -9.84, 7.16], [-1.76, -1.2, 7.13], [-4.51, -7.33, 7.14], [-14.69, -5.22, 7.3], [-16.68, -11.35, 7.3], [-5.32, -1.12, 8.85], [-13.51, -7.25, 8.85], [-3.15, -0.37, 8.93], [-15.68, -6.5, 8.93], [-5.15, -3.23, 8.96], [-13.67, -9.36, 8.96], [-3.09, -2.84, 9.0], [-15.73, -8.98, 9.0], [-5.11, -5.34, 9.2], [-13.71, -11.47, 9.2], [-16.82, -11.46, 10.65], [-14.56, -5.33, 10.65], [-16.76, -9.38, 10.82], [-2.07, -3.25, 10.82], [-6.28, -6.53, 10.85], [-6.27, -0.4, 10.85], [-6.31, -9.04, 10.78], [-6.24, -2.91, 10.78], [-4.1, -7.29, 10.97], [-2.17, -1.16, 10.97], [-15.69, -12.2, 12.62], [-3.14, -6.07, 12.62], [-5.23, -3.25, 12.62], [-13.6, -9.38, 12.62], [-3.14, -3.65, 12.62], [-15.69, -9.78, 12.62], [-5.06, -1.15, 12.62], [-13.77, -7.28, 12.62], [-5.41, -5.33, 12.62], [-13.41, -11.46, 12.62], [-2.18, -1.15, 14.28], [-4.1, -7.28, 14.28], [-12.55, -0.37, 14.43], [-12.55, -6.51, 14.43], [-2.09, -3.25, 14.43], [-16.73, -9.38, 14.43], [-12.55, -2.91, 14.43], [-12.55, -9.04, 14.43], [-14.55, -5.33, 14.59], [-16.83, -11.46, 14.59], [-13.69, -11.46, 16.09], [-5.14, -5.33, 16.09], [-15.69, -6.51, 16.25], [-3.14, -0.37, 16.25], [-13.6, -9.38, 16.25], [-5.23, -3.25, 16.25], [-15.69, -9.04, 16.25], [-3.14, -2.91, 16.25], [-13.51, -7.28, 16.4], [-5.32, -1.15, 16.4], [-12.55, -12.2, 18.06], [-12.55, -6.07, 18.06], [-2.09, -3.25, 18.06], [-16.73, -9.38, 18.06], [-12.55, -3.65, 18.06], [-12.55, -9.78, 18.06], [-1.92, -1.15, 18.06], [-4.36, -7.28, 18.06], [-14.83, -5.33, 18.06], [-16.55, -11.46, 18.06], [-5.32, -1.15, 19.72], [-13.51, -7.28, 19.72], [-3.14, -0.37, 19.87], [-15.69, -6.51, 19.87], [-5.23, -3.25, 19.87], [-13.6, -9.38, 19.87], [-3.14, -2.91, 19.87], [-15.69, -9.04, 19.87], [-5.14, -5.33, 20.03], [-13.69, -11.46, 20.03], [-16.83, -11.46, 21.52], [-14.55, -5.33, 21.52], [-6.28, -6.51, 21.68], [-6.28, -0.37, 21.68], [-16.73, -9.38, 21.68], [-2.09, -3.25, 21.68], [-6.28, -9.04, 21.68], [-6.28, -2.91, 21.68], [-4.1, -7.28, 21.83], [-2.18, -1.15, 21.83], [-15.69, -12.19, 23.45], [-3.14, -6.05, 23.45], [-5.21, -3.24, 23.49], [-13.62, -9.38, 23.48], [-3.11, -3.64, 23.53], [-15.71, -9.79, 23.5], [-5.06, -1.14, 23.5], [-13.77, -7.28, 23.49], [-5.41, -5.31, 23.46], [-13.41, -11.45, 23.48], [-2.18, -1.15, 25.13], [-4.12, -7.32, 25.03], [-12.57, -0.37, 25.37], [-12.54, -6.5, 25.33], [-2.07, -3.28, 25.37], [-16.8, -9.44, 25.32], [-12.56, -2.92, 25.29], [-12.59, -9.07, 25.31], [-14.55, -5.37, 25.46], [-16.83, -11.53, 25.45], [-13.87, -11.42, 26.96], [-4.9, -5.27, 26.75], [-15.71, -6.64, 26.88], [-3.17, -0.43, 26.94], [-13.83, -9.41, 27.03], [-5.06, -3.24, 27.07], [-15.87, -8.96, 27.1], [-2.98, -2.77, 27.2], [-13.59, -7.37, 27.24], [-5.24, -1.18, 27.22], [-8.4, -8.0, 50.51], [-6.31, -4.62, 49.98], [-12.59, -10.2, 49.13], [-8.42, -1.17, 49.2], [-6.33, -7.05, 48.69], [-8.42, -4.01, 48.15], [-14.68, -9.74, 47.45], [-6.31, -0.86, 47.45], [-8.41, -6.4, 46.85], [-6.31, -3.19, 46.25], [-8.41, -0.18, 44.95], [-12.6, -9.18, 44.3], [-8.41, -2.5, 43.73], [-6.32, -5.84, 43.55], [-12.6, -11.61, 43.04], [-6.32, -8.55, 42.49], [-6.32, -2.05, 41.98], [-8.41, -5.39, 41.8], [-14.69, -10.98, 41.23], [-8.41, -7.72, 40.58], [-6.32, -4.58, 39.31], [-8.41, -1.32, 38.66], [-6.32, -6.91, 38.09], [-12.59, -10.24, 37.91], [-8.41, -3.75, 37.4], [-6.32, -0.69, 36.85], [-8.41, -6.46, 36.34], [-14.69, -9.8, 36.16], [-6.32, -3.12, 35.59], [-14.69, -12.12, 34.94], [-12.71, -9.1, 33.68], [-6.21, -5.86, 33.03], [-12.64, -11.42, 32.42], [-8.38, -2.54, 32.57], [-6.38, -8.35, 31.82], [-8.52, -5.28, 31.53], [-14.71, -11.08, 30.62], [-6.45, -2.07, 30.7], [-8.56, -7.63, 30.07], [-6.53, -4.28, 29.37], [-4.22, -8.0, 50.51], [-14.68, -4.62, 49.98], [-8.4, -10.2, 49.13], [-4.23, -1.17, 49.2], [-14.69, -7.05, 48.69], [-4.23, -4.01, 48.15], [-10.5, -9.74, 47.45], [-2.13, -0.86, 47.45], [-4.22, -6.4, 46.85], [-2.13, -3.19, 46.25], [-4.23, -0.18, 44.95], [-8.41, -9.18, 44.3], [-4.23, -2.5, 43.73], [-14.68, -5.84, 43.55], [-8.41, -11.61, 43.04], [-14.69, -8.55, 42.49], [-2.13, -2.05, 41.98], [-4.23, -5.39, 41.8], [-10.5, -10.98, 41.23], [-4.23, -7.72, 40.58], [-14.69, -4.58, 39.31], [-4.23, -1.32, 38.66], [-14.69, -6.91, 38.09], [-8.41, -10.24, 37.91], [-4.23, -3.75, 37.4], [-2.14, -0.69, 36.85], [-4.22, -6.46, 36.34], [-10.5, -9.8, 36.16], [-2.14, -3.12, 35.59], [-10.5, -12.12, 34.94], [-8.34, -9.12, 33.71], [-14.84, -5.84, 32.95], [-8.44, -11.43, 32.45], [-4.23, -2.53, 32.27], [-14.74, -8.24, 31.67], [-4.36, -5.28, 31.1], [-10.52, -10.97, 30.69], [-2.17, -2.08, 30.53], [-4.29, -7.7, 29.87], [-14.37, -4.26, 29.13], [-12.59, -8.0, 50.51], [-10.5, -4.62, 49.98], [-16.77, -10.2, 49.13], [-12.6, -1.17, 49.2], [-10.51, -7.05, 48.69], [-12.6, -4.01, 48.15], [-6.31, -9.74, 47.45], [-10.5, -0.86, 47.45], [-12.59, -6.4, 46.85], [-10.5, -3.19, 46.25], [-0.04, -0.18, 44.95], [-16.78, -9.18, 44.3], [-12.59, -2.5, 43.73], [-10.5, -5.84, 43.55], [-16.78, -11.61, 43.04], [-10.51, -8.55, 42.49], [-10.5, -2.05, 41.98], [-12.59, -5.39, 41.8], [-6.32, -10.98, 41.23], [-12.59, -7.72, 40.58], [-10.5, -4.58, 39.31], [-12.6, -1.32, 38.66], [-10.5, -6.91, 38.09], [-16.78, -10.24, 37.91], [-12.6, -3.75, 37.4], [-10.51, -0.69, 36.85], [-12.59, -6.46, 36.34], [-6.32, -9.8, 36.16], [-10.5, -3.12, 35.59], [-6.32, -12.12, 34.94], [-16.77, -9.12, 33.59], [-10.48, -5.9, 33.26], [-16.8, -11.45, 32.38], [-12.79, -2.53, 32.37], [-10.63, -8.22, 31.79], [-12.74, -5.19, 31.09], [-6.37, -11.04, 30.66], [-10.49, -2.05, 30.91], [-12.51, -7.63, 29.86], [-10.49, -4.31, 29.66]], "largest_force_eV_per_A": 0.063}, "run_times": ["structure search with the learned potential PET-MAD and D3 (360 atoms): 1,557 s on 16 vCPUs (AMD EPYC).", "r²SCAN+rVV10 potentials and edges of a bulk crystal in our DFT code, 2 runs (10 to 30 atoms): 6 to 14 s each on 16 vCPUs (AMD EPYC, Intel Xeon).", "HSE06 band edges of a bulk crystal in our DFT code (30 atoms): 16 s on 60 vCPUs (AMD EPYC).", "HSE06 band edges of a bulk crystal in our DFT code (10 atoms): 19 s on 16 vCPUs (AMD EPYC).", "r²SCAN+rVV10 relaxation of a slab in our DFT code, 3 runs (360 atoms): 1,264 to 1,826 s each on 60 vCPUs (AMD EPYC).", "r²SCAN+rVV10 single point of a slab in our DFT code, 3 runs (360 atoms): 358 to 403 s each on 60 vCPUs (AMD EPYC).", "r²SCAN+rVV10 relaxation of a slab in our DFT code, 4 runs (120 to 240 atoms): 184 to 364 s each on 16 vCPUs (AMD EPYC).", "r²SCAN+rVV10 single point of a slab in our DFT code, 4 runs (120 to 240 atoms): 96 to 174 s each on 16 vCPUs (AMD EPYC, Intel Xeon)."]}